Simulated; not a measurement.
{"formula": "Ba5RhBi2", "space_group": "Pbam", "property": "orbital make-up of the electronic states", "method": {"name": "r²SCAN+rVV10, with Löwdin's projections of the states", "program": "our DFT code", "known_error": "In our tests on 61 crystals, our DFT code and VASP agreed within 0.05 eV on a centre and 1 point on a share nine times in ten, but another choice of orbitals often changes a share by 10 to 60% of itself, and typically moves a centre by 0.1 eV, or by 0.3 for an early metal's d and 0.7 for a metal's p."}, "notes": ["Our DFT code projects the states on free atoms' orbitals, made orthogonal by Löwdin's method, and our own script averages over energy, so counts and shares are approximate.", "A shell's centre is the mean energy of the middle 80% of its filled states, over all its element's atoms, and its marks are the means around their 10% and 90% points. Its count includes its share of the bonds, so a formally empty shell has one too.", "Energies are from the Fermi level, and states are counted down to −12 eV, or −17 for Ba 5p, Bi 6s and Bi 6p. A shell may have gaps between its marks, so its centre is a mean and needn't be a level. Weight in a distant band can pull a mark far out, and the centre too.", "Densities of states are of both spins, and are converged to about 5%, except beside narrow peaks and in dips. Those at the Fermi level are averaged over about 0.1 eV, so beside a steep edge they take in its tail.", "The rest of the states lies in shells that aren't named, such as most elements' outer s, or in no orbital, as between the atoms. Most metals' empty p shells aren't projected on, so their neighbours' counts and shares take in part of that weight.", "The empty d shell of Ba is projected on for the shares, and not for the counts.", "The d shell of Ba is wide enough to take in part of the neighbours' states, so its weight at the Fermi level can be too high.", "These states are calculated without spin–orbit coupling, which would split Ba 5p and Bi 6p."], "values": {"filled_shells": {"Ba 5p": {"electrons_per_atom": 6.0, "centre_eV": -14.22, "lower_mark_eV": -14.7, "upper_mark_eV": -14.0}, "Rh 4d": {"electrons_per_atom": 9.1, "centre_eV": -1.88, "lower_mark_eV": -2.2, "upper_mark_eV": -1.6}, "Bi 6s": {"electrons_per_atom": 1.8, "centre_eV": -10.28, "lower_mark_eV": -10.8, "upper_mark_eV": -10.2}, "Bi 6p": {"electrons_per_atom": 4.9, "centre_eV": -1.8, "lower_mark_eV": -2.6, "upper_mark_eV": -1.2}}, "states_at_the_fermi_level_per_eV_per_atom": 0.2, "mean_states_per_eV_per_atom_in_ranges_from_the_fermi_level": {"−1.5 to 0 eV": 0.48, "−0.3 to 0 eV": 0.19, "0 to 0.3 eV": 0.33, "0 to 1.5 eV": 0.87}, "shares_at_the_fermi_level_percent": {"Ba 5d": 70, "Rh 4d": 6, "Bi 6p": 3, "the rest": 21}, "states_at_the_fermi_level_per_eV_per_atom_of_its_element": {"Ba 5d": 0.23, "Rh 4d": 0.093, "Bi 6s": 0.001, "Bi 6p": 0.026}}, "structure": {"cell": {"a": 8.962, "b": 13.788, "c": 5.127}, "sites": [["Ba", "2a", 0, 0, 0], ["Ba", "4g", 0.1349, 0.3047, 0], ["Ba", "4h", 0.185, 0.5725, 0.5], ["Rh", "2c", 0, 0.5, 0], ["Bi", "4h", 0.0748, 0.8295, 0.5]], "relaxed_in": "r²SCAN+rVV10", "starting_structure": "a guess, made by putting other elements into another crystal's structure, and relaxing or resizing it with learned potentials"}, "ground_state": {"method": "r²SCAN+rVV10", "program": "our DFT code", "energy_above_hull_meV_per_atom": 0, "magnetic_order": "none"}, "notes_on_the_results": {"notes": ["Within 1.5 eV of the Fermi level the density of states, per eV and atom and averaged over about 0.1 eV, is highest (1.87) at the lower end of that range. Within 1.5 eV of the Fermi level it is lowest (0.050) at −0.80 eV."]}, "run_times": {"this_property": ["Our DFT code, r²SCAN+rVV10 single point with density of states, 2 runs (16 atoms, 84 k-points, 520-point k-mesh for the density of states): 73 to 81 s each on 16 vCPUs (AMD EPYC).", "Of these, the runs added for the analysis of the shells (methods run: r²SCAN+rVV10) used 22 vCPU-minutes.", "Of these, the runs added for the analysis of the Fermi level (methods run: r²SCAN+rVV10) used 19 vCPU-minutes.", "A calculation may also rest on runs that weren't added for it."]}}